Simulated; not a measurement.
{"reaction": "RuH2Cl2 + AlH3 → RuH3Cl + AlH2Cl", "what": "Exchange of ligands in the gas: Cl on Ru changes places with H on the Al of AlH3.", "about": "One reaction of two uncharged molecules in the gas. The first is a precursor for atomic layer or chemical vapour deposition, a fragment of one or the product of its earlier exchanges, and the other a co-reactant, etchant, by-product or radical that it may meet. Such reactions run where doses overlap, and are only analogues of those on a surface. The reaction was listed by rule, so the same pair may react faster in another way, and its molecules may never have been made. Each is taken as a monomer, though some, such as BH3 and many of Al's, dimerise. Formulas show which atoms are joined, and no multiple bonds.", "method": {"program": "PySCF 2.15.1, in Gaussian basis sets with density fitting. Elements beyond Kr have scalar-relativistic core potentials, and lighter ones no relativity.", "search": "The learned potential OrbMol-v2 searched each molecule's shapes, conformers and spins. It sought the path from random guesses with the bonds half made, and by drawing the free molecules together, and followed each saddle down on both sides. Isomers of one complex are taken to interconvert freely.", "structures": "The lowest few forms of each molecule and the lowest path's saddles were relaxed in ωB97X-D3(BJ), in def2-TZVP with def2-SVP on C and H. So were that path's intermediates, and the reactants' complex and the deepest one where the potential binds them by over 34 kJ/mol, in one whole spin. That functional also gave the harmonic vibrations (by finite differences), the dipoles, the Mayer bond orders and the Hirshfeld charges, whose free atoms are spherical, spin-restricted Hartree–Fock ones.", "energies": "Single points on those structures in def2-TZVPD, with no counterpoise correction. ωB97M-V is the main method, and each molecule has the spin that is lowest in it. Open shells are unrestricted, and so is a singlet saddle, pair's complex or molecule with a partly filled d shell, where ωB97X-D3(BJ) finds that lower. Those states were tested for stability only in that functional, from which the others start. The d⁰ molecules of Cr, Ru and Os were tested too, unless a doubt says otherwise, but are taken as open shells only where all four functionals prefer that by 8 kJ/mol or more, since exact exchange favours it. Other singlet molecules are restricted and untested. r²SCAN has no exact exchange, and usually puts barriers too low. Spin–orbit coupling is left out, but for the levels of free O, OH and halogen atoms, which are from separate first-order PBE0 runs in our DFT code.", "CCSD(T)": "On restricted Hartree–Fock orbitals with a frozen core, in def2-TZVPP, plus MP2's change on going to def2-QZVPP. It isn't extrapolated to a complete basis. Transition metals' outer s and p shells, and the d shells of Ga to Br and In to I, are correlated in these valence bases with no counterpoise correction, which overbinds their saddles and complexes (by up to 26 kJ/mol, or 39%, in a few tests in MP2).", "thermal_terms": "Ideal gases at 1 bar, of rigid rotors with unscaled harmonic vibrations, each in one conformer. The entropy of modes under about 100 cm⁻¹ is damped by Grimme's formula. All the methods share these terms.", "rates": "Transition-state theory from the free reactants over each saddle, with Eckart's tunnelling. That is in series with their meeting, as hard spheres 5 Å across, and with the products' parting, by detailed balance with such a meeting (or for a single product, with its falling apart at kT/h). They're forward rates, in the limit of high pressure, with any complex in a steady state. An error of 10 kJ/mol changes one eightfold at 300 °C. The shared entropies' error can be tenfold too, and isn't in the spread."}, "known_errors": ["Against measurements on small molecules, ωB97M-V missed three of our five marks. Its reaction enthalpies are off by 7 kJ/mol on average (8%) in 27 cases with no transition metal, which passed, and by 20 (24%) in 14 with one, which missed. Its 16 rates of abstraction are off threefold on average, which passed. Its 12 other rates are off twentyfold, and their changes between like cases by 106%, which missed. The worst are its only two of transition metals: Ti(NMe2)4 with NH3 is ten million times too slow, for no known reason, and Fe(CO)4 with H2, which changes spin, 20,000 times too fast. Its 20 activation energies are off by 7 kJ/mol (42%), which missed. In that order CCSD(T), which lacks that Ti case, is off by 6%, 16%, elevenfold, eightfold and 21%. Four more cases have no calculated rate. Nearly all the rates are of silanes and germanes, and none is of Mo, W, Ru, Rh or Ir, nor of an exchange between centres, a silylation, an addition to an oxo or a transfer of O.", "In 47 random cases with a rate, most of them small, a separate search from other random starts gave one over ten times higher in 1 (2%), by 300,000 times, and over ten times lower in 2.", "DFT refines only the potential's lowest saddle for a stage, unless that fails. "], "caution": "Some of these results are doubtful; see the notes after them.", "molecules": {"RuH2Cl2": {"spin": "triplet", "other_spins_over_it_kJ_mol": {"singlet, as one determinant that mixes spins (⟨S²⟩ is 1.00 in ωB97M-V), so the pure spin's gap can be twice this": {"ωB97M-V": 35.6, "PW6B95-D3(BJ)": 31.1, "PBE0-D3(BJ)": 32.4, "r²SCAN-D4": 34.7}}, "reacting_bonds": ["Ru–Cl 2.19 Å, order 1.07"], "charges_e": ["Ru +0.44"], "dipole_D": 0.47, "symmetry_number": 2}, "AlH3": {"spin": "singlet", "reacting_bonds": ["Al–H 1.59 Å, order 0.95"], "charges_e": ["Al +0.49"], "dipole_D": 0.0, "symmetry_number": 6}, "RuH3Cl": {"spin": "singlet", "reacting_bonds": ["Ru–H 1.52 Å, order 0.82"], "charges_e": ["Ru +0.36"], "dipole_D": 3.39, "symmetry_number": 1}, "AlH2Cl": {"spin": "singlet", "reacting_bonds": ["Al–Cl 2.10 Å, order 1.18"], "charges_e": ["Al +0.52"], "dipole_D": 1.3, "symmetry_number": 2}}, "reaction_enthalpy_at_298_K_kJ_mol": {"ωB97M-V": -56.9, "PW6B95-D3(BJ)": -42.2, "PBE0-D3(BJ)": -36.7, "r²SCAN-D4": -21.3, "CCSD(T)": -47.2, "range": "35.6 kJ/mol, 87% of their mean size", "signs": "agree"}, "of_which_zero_point_kJ_mol": 6.0, "reaction_entropy_at_298_K_J_mol_K": 8.4, "ωB97M-V_reaction_free_energy_at_1_bar_kJ_mol": {"100 °C": -60.3, "200 °C": -61.4, "300 °C": -62.6, "400 °C": -63.8}, "paths": [{"whole_spin": "singlet", "tries": 64, "path": "The lowest found. A lower one may exist.", "stages": [{"no_barrier": "On the potential the free reactants can fall together into the products' complex with no barrier. ωB97X-D3(BJ) single points at 24 places on that approach, from +65 to -214 kJ/mol over those molecules in their lowest spins, show none over 4 kJ/mol, though one between two of them wouldn't show, and that functional and basis tend to bind more than ωB97M-V does."}]}, {"whole_spin": "triplet", "tries": 240, "path": "None was found, which doesn't show that the reaction is slow.", "lowest_complexes_found": [{"what": "the products' complex", "enthalpy_over_the_free_reactants_at_298_K_kJ_mol": {"ωB97M-V": -183.8, "PW6B95-D3(BJ)": -179.9, "PBE0-D3(BJ)": -185.1, "r²SCAN-D4": -188.7, "range": "8.8 kJ/mol, 5% of their mean size", "signs": "agree"}, "entropy_at_298_K_J_mol_K": -143.1, "parting": ["Ru–Cl 2.74 Å, order 0.28", "Al–H 1.82 Å, order 0.40"], "forming": ["Ru–H 1.71 Å, order 0.52", "Al–Cl 2.16 Å, order 0.94"], "other_bonds_between_the_two": ["Ru–Al 2.41 Å, order 0.59", "Ru–H 1.83 Å, order 0.41"], "charge_on_the_first_reactants_atoms_e": -0.13, "spin_on_them": 1.88}, {"what": "the reactants' complex", "enthalpy_over_the_free_reactants_at_298_K_kJ_mol": {"ωB97M-V": -77.4, "PW6B95-D3(BJ)": -86.1, "PBE0-D3(BJ)": -91.8, "r²SCAN-D4": -101.0, "range": "23.6 kJ/mol, 26% of their mean size", "signs": "agree"}, "entropy_at_298_K_J_mol_K": -146.8, "parting": ["Ru–Cl 2.22 Å, order 1.02", "Al–H 1.79 Å, order 0.47"], "forming": ["Ru–H 1.73 Å, order 0.47", "Al–Cl 3.95 Å, order 0.03"], "other_bonds_between_the_two": ["Ru–Al 2.31 Å, order 0.81", "Ru–H 1.93 Å, order 0.33", "H–Al 1.81 Å, order 0.42"], "charge_on_the_first_reactants_atoms_e": -0.23, "spin_on_them": 1.84}]}], "rates": {"whole_spin": "singlet", "no_saddle": "The methods enter only by the reaction's free energy, so their agreement says nothing of the rate's error.", "°C": [100, 200, 300, 400], "log10_rate_constant_cm3_per_molecule_and_s": {"hard spheres": [-9.4, -9.3, -9.3, -9.2]}, "ωB97M-V_log10_chance_per_collision": [0.0, 0.0, 0.0, 0.0], "ωB97M-V_limited_at_300_°C_by": "the reactants' meeting, so this is only a ceiling, and the need to line up can make the real rate far lower"}, "doubts": ["Some of these results are doubtful; see the notes after them."], "notes_on_the_results": {"caution": ["No triplet minimum was found for RuH3Cl. In ωB97X-D3(BJ) every such start rearranged, the best to a form at least 13 kJ/mol lower, in which a new H–H bond has formed. So the values below are for a high-lying singlet, and not for what the pair would really form."], "doubts": ["In ωB97X-D3(BJ) RuH3Cl has a triplet form at least 13 kJ/mol lower, in which a new H–H bond has formed, so it may not last.", "The rate is the singlet path's, which the reactants in their lowest spins can reach only by a change of spin. That crossing wasn't calculated, and can make it far slower.", "At 100 °C and 1 bar a complex's free energy in ωB97M-V is 70 kJ/mol under both the free reactants' and the products'. So once collisions have cooled it the pair can be held there, and the products may come far more slowly than this rate, which counts only free reactants."]}, "run_times": ["search over shapes, conformers and spins, with the learned potential OrbMol-v2, 4 runs (4 to 5 atoms): 13 to 35 s each on 4 vCPUs (AMD EPYC, Intel Xeon).", "ωB97X-D3(BJ) relaxations and vibrations, and single points in four functionals, in PySCF, 2 runs (5 atoms): 607 to 1,188 s each on 16 vCPUs (AMD EPYC).", "ωB97X-D3(BJ) relaxations and vibrations, and single points in four functionals, in PySCF, 2 runs (4 atoms): 15 to 25 s each on 4 vCPUs (AMD EPYC).", "search for a reaction's path, with the learned potential OrbMol-v2, 3 runs (9 atoms): 81 to 296 s each on 16 vCPUs (AMD EPYC, Intel Xeon).", "ωB97X-D3(BJ) single points along a path, in PySCF (9 atoms): 521 s on 8 vCPUs (AMD EPYC).", "ωB97X-D3(BJ) relaxation of a complex, its vibrations, and single points in four functionals, in PySCF, 2 runs (9 atoms): 407 to 940 s each on 8 vCPUs (AMD EPYC, Intel Xeon).", "CCSD(T) in a triple-zeta basis, and MP2 in that and a quadruple-zeta one, in PySCF (5 atoms): 547 s on 8 vCPUs (AMD EPYC).", "CCSD(T) in a triple-zeta basis, and MP2 in that and a quadruple-zeta one, in PySCF, 3 runs (4 to 5 atoms): 7 to 124 s each on 4 vCPUs (AMD EPYC, Intel Xeon)."]}